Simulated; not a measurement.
{"series": "Adsorption of the methylaluminium chlorides on chlorinated α-Al₂O₃(0001), with 5.1 terminal Cl and 5.1 bridging OH per nm²", "what_changes": "the number of Cl", "about": "These values are gathered from the members' own records, and the series may have further members that aren't given here. A pair of members is compared in the methods that have both. The methods disagree on it if two put it in opposite orders, each by more than any stated margin, and it's otherwise too close to tell if one is within that margin. Signs are counted likewise. A percentage is null where the mean size is within the margin. Agreement between methods doesn't show that they're right.", "quantities": [{"quantity": "adsorption energy, in eV", "methods_and_checks": ["Plane-wave PAW DFT, with one adsorbate in a periodic slab's cell. A learned potential proposed the poses, r²SCAN+rVV10 relaxed the best, and the other functionals took its lowest structure, which they relaxed again on metals and left as it was elsewhere, so another form may be lower in them. Each value is for the lowest structure found in which the adsorbate stays whole, counted from the clean slab and the free adsorbate, and is negative for binding. A member that reacted in every start, or in effect in its lowest structure, is missing. Reactions weren't searched for and no barrier was calculated, so a member with no remark on a lower product may be only metastable too. Members can also differ in their cell, as each one's coverage shows, and unlike surfaces in their slab's thickness and in how fully they're ended."], "members": [{"member": "AlMe3", "note": "0.7 per nm²; Al partly bonded to the surface's Cl at 2.64 Å; counted from the monomer, though its vapour can be largely dimers; the search also met a lower product of a reaction, at -0.91 eV in r²SCAN+rVV10; its class is unchecked against measurements", "r²SCAN+rVV10": -0.54, "rev-vdW-DF2": -0.44, "RPBE-D3": -0.41, "HSE06-D3": -0.61, "ωB97M-V": -0.57}, {"member": "AlMe2Cl", "note": "0.7 per nm²; Al bonded to the surface's Cl at 2.32 Å, hydrogen-bonded; counted from the monomer, though its vapour can be largely dimers; its class is unchecked against measurements", "r²SCAN+rVV10": -0.8, "rev-vdW-DF2": -0.7, "RPBE-D3": -0.56, "HSE06-D3": -0.91, "ωB97M-V": -0.84}, {"member": "AlCl3", "note": "0.7 per nm²; Al bonded to the surface's Cl at 2.31 Å, hydrogen-bonded; counted from the monomer, though its vapour can be largely dimers; its class is unchecked against measurements", "r²SCAN+rVV10": -0.74, "rev-vdW-DF2": -0.6, "RPBE-D3": -0.44, "HSE06-D3": -0.87, "ωB97M-V": -0.77}], "agreement": {"margin": 0.05, "all methods": {"on_each_member's_sign": {"agree": 3, "disagree": 0}, "on_each_pair's_order": {"agree": 1, "disagree": 0, "too_close_to_tell": 2}}, "rev-vdW-DF2 against r²SCAN+rVV10": {"on_each_member's_sign": {"agree": 3, "disagree": 0}, "on_each_pair's_order": {"agree": 3, "disagree": 0}, "mean_difference": 0.113, "mean_absolute_difference_as_percent_of_the_mean_size": 16.3, "mean_absolute_difference_in_changes_between_members_as_percent_of_their_mean_size": 15.4}, "RPBE-D3 against r²SCAN+rVV10": {"on_each_member's_sign": {"agree": 3, "disagree": 0}, "on_each_pair's_order": {"agree": 2, "disagree": 0, "too_close_to_tell": 1}, "mean_difference": 0.223, "mean_absolute_difference_as_percent_of_the_mean_size": 32.2, "mean_absolute_difference_in_changes_between_members_as_percent_of_their_mean_size": 65.4}, "HSE06-D3 against r²SCAN+rVV10": {"on_each_member's_sign": {"agree": 3, "disagree": 0}, "on_each_pair's_order": {"agree": 2, "disagree": 0, "too_close_to_tell": 1}, "mean_difference": -0.103, "mean_absolute_difference_as_percent_of_the_mean_size": 14.9, "mean_absolute_difference_in_changes_between_members_as_percent_of_their_mean_size": 23.1}, "ωB97M-V against r²SCAN+rVV10": {"on_each_member's_sign": {"agree": 3, "disagree": 0}, "on_each_pair's_order": {"agree": 3, "disagree": 0}, "mean_difference": -0.0333, "mean_absolute_difference_as_percent_of_the_mean_size": 4.8, "mean_absolute_difference_in_changes_between_members_as_percent_of_their_mean_size": 3.8}}}]}